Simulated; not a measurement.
{"title": "Diffusion of Sb through CsCl-type RuSi, as an interstitial", "series": ["Guests in CsCl-type RuSi, between the sites", "Sb in silicides, between the sites"], "method": "Plane-wave PAW DFT in our DFT code, in a neutral periodic cell of the ideal crystal, of fixed size, at 0 K, with no zero-point energy or spin–orbit coupling. The learned potential PET-OMat-S 1.0 proposed starting structures, and gives none of the values. r²SCAN relaxed them with quicker settings: a 2×2×2 k-mesh, a smearing of 0.2 eV, coarser grids, larger cores for a host's late metals, and plane waves that fade out around 390 eV. r²SCAN's energies are single points at those structures, on a 6×6×6 mesh (interpolated from a coarser one) with that cutoff at 450 eV and a search for lower electronic and magnetic states, and are extrapolated from a smearing of 0.1 eV to none. PBEsol, RPBE and optB86b-vdW gave single points on the coarse mesh, with spin only where r²SCAN has moments and with those structures stretched to each one's own lattice, and take r²SCAN's correction for the mesh.", "search": "The potential found 10 forms and tried 63 paths between them. r²SCAN then made 38 relaxations, screened the saddles that could matter by single points, and made 27 climbing-image elastic bands, from bent starts. No saddle's vibrations were calculated. The search lets the guest push out a host atom that stays near, but adds no other defect to the ideal crystal. This is diffusion through the perfect lattice, while in a real film grain boundaries are often much faster.", "definitions": "The migration barrier is the highest saddle of the lowest path found on which the guest can travel without end, over the defect's lowest form. The highest saddle over the guest's own element is the solution energy plus the barrier. The guest comes from rhombohedral Sb. A relaxation volume is by how much the defect would swell a free crystal, and directions are on the conventional cell's three axes.", "known_errors": "Interstitials' barriers in compounds haven't been checked against measurements. In tests, a final mesh 1.6 times as dense moved 9 barriers by 0.01 eV on average (0.4% of their size, and 0.03 eV at most), and 21 vacancies' formation energies by 0.03 eV on average (1.4% of their size, and 0.13 eV at most). Cells of twice the size moved 14 barriers by 0.09 eV on average (3.0% of their size, and 0.39 eV at most), and 12 vacancies' formation energies by 0.07 eV on average (2.3% of their size, and 0.29 eV at most). VASP in our DFT code's place moved 7 barriers by 0.01 eV on average (0.3% of their size, and 0.02 eV at most), and 4 vacancies' formation energies by 0.01 eV on average (0.3% of their size, and 0.02 eV at most). The search can miss a lower path or form. Of 53 routes that a test searched again, twice as hard and with other potentials, 4 ended with a saddle or a resting form over 0.1 eV lower, and 2 with one that much higher, by up to 23% of the barrier. ", "host": {"name": "CsCl-type RuSi", "structure": "CsCl type", "space_group": "Pm-3m (221)", "r²SCAN lattice constants, Å": [2.914, 2.914, 2.914], "r²SCAN bulk modulus, GPa": 279, "supercell": "108 sites, at least 12.36 Å from their images", "formation energy, eV per atom": {"r²SCAN": -0.65, "PBEsol": -0.71, "RPBE": -0.6, "optB86b-vdW": -0.59}, "r²SCAN mean Bader charges, e": {"Ru": -0.78, "Si": 0.78}, "r²SCAN chemical potentials, in eV from the pure elements'": {"Si-rich": {"Ru": -1.3, "Si": 0.0}}}, "values": {"migration barrier, eV": {"r²SCAN": 2.54, "PBEsol": 2.46, "RPBE": 2.33, "optB86b-vdW": 2.31}, "solution energy, eV": {"r²SCAN": 9.36, "PBEsol": 8.91, "RPBE": 8.4, "optB86b-vdW": 8.49}, "highest saddle over the guest's own element, eV": {"r²SCAN": 11.9, "PBEsol": 11.37, "RPBE": 10.74, "optB86b-vdW": 10.8}, "directions": "That barrier is for travel in all three dimensions.", "agreement": "r²SCAN, PBEsol, RPBE and optB86b-vdW put the migration barrier from 2.31 to 2.54 eV, a spread of 9% of r²SCAN's value."}, "rates": {"about": "Each is log₁₀ of a rate in s⁻¹, as ν exp(−E/kT) with that functional's energy. ν is 5.6 THz, the frequency in a sine-shaped well of the limiting hop's r²SCAN height, length and mass. That leaves out the entropy and the number of equivalent hops, which can add two or more decades, and an error of 0.1 eV is 0.75 decades at 400 °C.", "one interstitial's passages over the highest saddle": {"100 °C": {"r²SCAN": -21.5, "PBEsol": -20.5, "RPBE": -18.8, "optB86b-vdW": -18.5}, "400 °C": {"r²SCAN": -6.3, "PBEsol": -5.7, "RPBE": -4.7, "optB86b-vdW": -4.6}, "800 °C": {"r²SCAN": 0.8, "PBEsol": 1.2, "RPBE": 1.8, "optB86b-vdW": 1.9}}}, "the lowest form, in r²SCAN": {"form": "The guest is on a site of Si, 0.13 Å from its centre. An atom of Si (2.8 Å from the guest) lies off the sites, 2.12 Å from an atom of Si.", "guest's nearest atoms' distances, Å": {"Ru": [2.62, 2.62, 2.63, 2.63, 2.66, 2.66, 2.67, 2.67], "Si": [2.79, 2.85, 3.03, 3.03, 3.06, 3.06, 3.06]}, "guest's moment, μB": 0.0, "relaxation volume, Å³": 34.2, "atoms around the guest (x y z from it, Å)": "Ru 1.61 -1.41 -1.52; Ru 1.61 -1.41 1.52; Ru -1.39 1.61 -1.55; Ru -1.39 1.61 1.55; Ru -1.26 -1.38 -1.89; Ru -1.26 -1.38 1.89; Ru 1.57 1.57 -1.49; Ru 1.57 1.57 1.49; Si -2.41 -1.41 0.00; Si 0.05 -2.85 0.00; Si -2.96 0.67 0.00; Si 3.03 0.06 0.00; Si 0.10 3.05 0.00; Si 0.14 0.13 -3.05; Si 0.14 0.13 3.05"}, "the highest saddle, in r²SCAN": {"on a hop in which": "an atom of Si moves 2.18 Å and the guest moves 1.52 Å", "guest's nearest atoms' distances, Å": {"Si": [2.33, 2.41, 2.95, 2.99], "Ru": [2.41, 2.43, 2.47, 2.5]}, "guest's moment, μB": 0.0, "relaxation volume, Å³": 39.6, "atoms around the guest (x y z from it, Å)": "Si 0.09 2.32 -0.17; Si -0.14 -2.39 -0.20; Ru 1.73 -0.38 1.63; Ru -1.93 -0.41 1.42; Ru 1.50 -0.40 -1.93; Ru -1.74 -0.42 -1.75; Si -0.12 0.97 2.79; Si 2.80 1.05 -0.17; Si -0.11 -1.76 2.71; Si -3.08 1.07 -0.17; Si 2.80 -1.77 -0.16; Ru 1.49 2.50 1.60; Si -0.13 1.04 -3.15; Ru -1.67 2.52 1.38; Ru -1.64 2.53 -1.71; Ru 1.46 2.51 -1.93"}, "path": {"about": "Energies here are r²SCAN's with the quicker settings, over form A, which is the lowest with the final ones. These hops can be repeated without end, and each round advances the guest by 2.06 Å along [1 -1 0] on average.", "forms": {"A": {"energy, eV": 0.0, "form": "The guest is on a site of Si, 0.13 Å from its centre. An atom of Si (2.8 Å from the guest) lies off the sites, 2.12 Å from an atom of Si."}, "B": {"energy, eV": 2.63, "form": "The guest lies off the sites, 1.46 Å from the nearest. Empty or shared sites: Si (1.5 Å from the guest), Si (1.5 Å from the guest). An atom of Si (2.3 Å from the guest) lies off the sites, 2.26 Å from an atom of Ru. An atom of Si (2.3 Å from the guest) lies off the sites, 2.26 Å from an atom of Ru."}}, "hops": [{"from": "A", "to": "B", "in which": "an atom of Si moves 2.18 Å and the guest moves 1.52 Å", "top, eV": 2.67}, {"from": "B", "to": "A", "in which": "an atom of Si moves 2.18 Å and the guest moves 1.52 Å", "top, eV": 2.67}, {"from": "A", "to": "A", "in which": "an atom of Si moves 1.44 Å", "top, eV": 0.4}]}, "run_times": ["r²SCAN relaxation of the perfect supercell, in our DFT code (108 atoms): 90 s on 16 vCPUs (Intel Xeon).", "r²SCAN single points at the full cutoff, on the fine mesh with a search for lower electronic states, and on the coarse mesh, in our DFT code, 4 runs (108 to 109 atoms): 39 to 43 s each on one H100.", "single points in PBEsol, RPBE, optB86b-vdW, in our DFT code, 2 runs (108 to 109 atoms): 11 to 26 s each on one H100.", "relaxations of a reference crystal or molecule in each functional, in our DFT code, 8 runs (2 to 8 atoms): 6 to 57 s each on 8 vCPUs (AMD EPYC).", "a search for forms and paths with the learned potential PET-OMat-S 1.0, which only proposes structures, 2 runs (109 atoms): 627 to 1,158 s each on 8 vCPUs (Intel Xeon).", "a stretch of the search for the lowest path, which is many r²SCAN relaxations and elastic bands, in our DFT code (109 atoms): 1,000 s on one H100."]}